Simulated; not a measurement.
{"formula": "PbCeF6", "space_group": "P2/c", "property": "effective masses", "method": {"name": "r²SCAN without spin–orbit coupling or phonons, as the bare bands' conductivity masses, averaged over each edge's carriers at 300 K", "program": "The DFT code and BoltzTraP2 26.3.1"}, "notes": ["A carrier's mass is the harmonic mean over directions.", "The distance to the next band is the least at one k-point, among the states within 0.1 eV of the edge.", "Spin–orbit coupling on its heavy atoms can change the masses markedly.", "Values are capped at 50 mₑ. A heavier mass is only rough, and the interpolation's noise can make it far too light.", "Coordinates of k are in the reciprocal axes of the conventional cell.", "The remaining notes are on the crystal's structure and ground state.", "With spin–orbit coupling a gap in r²SCAN is usually too narrow, so it needn't be nearer the real one than the gap without."], "caution": "Some of these results are doubtful; see the notes after them.", "values": {"electron_mass_mₑ": "over 50", "electron_masses_by_direction_mₑ": {"at 2° from c": "over 50", "at 2° from the normal to the bc plane": "over 50", "along b": "over 50"}, "electron_density_of_states_mass_mₑ": "over 50", "conduction_bottom_at": "near k = (0.04, 0.01, 0.26)", "distance_to_the_next_conduction_band_eV": 0.0, "hole_mass_mₑ": 1.4, "hole_masses_by_direction_mₑ": {"at 15° from a": 0.9, "along b": 1.3, "at 15° from the normal to the ab plane": 3.8}, "hole_density_of_states_mass_mₑ": 1.6, "effective_density_of_valence_states_at_300_K_per_cm3": 4.9e+19, "valence_top_at": "zone-boundary point k = (0.5, 0, 0)", "distance_to_the_next_valence_band_eV": 0.16}, "structure": {"cell": {"a": 6.779, "b": 5.287, "c": 7.879, "beta": 120.69}, "sites": [["Pb", "2e", 0, 0.0216, 0.25], ["Ce", "2f", 0.5, 0.4764, 0.25], ["F", "4g", 0.1939, 0.3134, 0.6944], ["F", "4g", 0.245, 0.1774, 0.0828], ["F", "4g", 0.3791, 0.299, 0.4619]], "relaxed_in": "r²SCAN", "starting_structure": "a guess, made by putting other elements into another crystal's structure, and relaxing or resizing it with learned potentials"}, "ground_state": {"method": "r²SCAN", "program": "dft", "energy_above_hull_meV_per_atom": 0, "magnetic_order": "none"}, "notes_on_the_results": {"notes": ["Electrons, whose edge lies at a point near k = (0.04, 0.01, 0.26): 65 mₑ at 2° from c, 630 at 2° from the normal to the bc plane and 1200 along b, with a harmonic mean of 170. Their density-of-states mass, with all bands and valleys, is 56 mₑ. At the edge's own wavevector, the next band lies 0.03 eV higher. Among the states within 0.1 eV of the edge, that vertical distance falls to zero.", "HSE06 puts the conduction bottom near k = (0.25, 0.12, 0.33), so the electrons' masses may differ from these.", "The conduction band may be cerium's 4f, which r²SCAN misplaces.", "A check of the slopes at some points suggests that the interpolation makes the electrons about 12% too heavy.", "The remaining notes are on the crystal's structure and ground state.", "The crystal's relaxation moved far from the starting structure.", "Learned potentials relaxed some other structures of this formula and put them higher, and DFT didn't calculate them, so one may still be lower.", "Spin–orbit coupling narrows the gap in r²SCAN little, if at all. In our tests on such compounds of Pb, Bi or Po, that gap was typically 20 to 30% narrower than HSE06's, which may itself be too wide."], "on_the_method": {"known_error": "We have no test on bands as narrow as its electrons', whose masses depend strongly on the functional, and whose real carriers often hop as small polarons."}}, "run_times": {"this_property": ["r²SCAN single point with band energies, 5 runs (16 atoms, 48 k-points): from 10 s (bands at 70 k-points) to 12 s (bands at 320 k-points) on 16 vCPUs, summing to 55 s.", "r²SCAN single point with band energies (16 atoms, 48 k-points, bands at 1 k-point): 8 s on 4 vCPUs (AMD EPYC).", "BoltzTraP2, band interpolation and Boltzmann transport (16 atoms, 16 bands, 588 irreducible k-points): 9 s on 4 vCPUs (Intel Xeon).", "Together these used 16 vCPU-minutes."]}}